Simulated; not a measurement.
{"material": "I4₁/amd MoB(001) on F-43m GaP(110)", "family": "metals on semiconductors and insulators", "design": {"substrate": "GaP", "film": "MoB", "fit": 1}, "method": "One abrupt interface between two stoichiometric slabs in vacuum, at 0 K, with the film strained to the substrate. Indices are on the axes of each space group's standard setting. Each crystal was relaxed beforehand in r²SCAN+rVV10 in VASP. The learned potential PET-MAD ranked its faces and endings, and with D3 chose the arrangement, and but for magnetic metals and some other magnets set the film's thinning and inner displacements and each slab's far face, which DFT holds as they are. r²SCAN+rVV10 in our DFT code (PAW, 480 eV, dipole correction) relaxed up to 6 Å on each side of the interface, and the same atoms of each slab alone, for up to three pairs of endings. The values are those of the pair with the highest work of separation less the cost of its two cuts, which is the potential's less what the bare slabs gain in DFT. Band edges are those of the unstrained bulk crystals in HSE06, plus any spin–orbit shift from r²SCAN in VASP, lined up by the atoms' potentials in each slab's middle, and followed to the interface along any field there.", "check_against_measurements": {"summary": "The barriers were compared with published measurements on 249 pairs, whatever face was measured and with a pair's two barriers related by its measured gap, and were 0.45 eV off for electrons and 0.53 for holes (root mean square), with the largest misses on wide gaps. Their differences between two substrates under one metal beat predicting none, though for electrons only narrowly without the gaps of over 5 eV, but those between two metals on one substrate didn't: they were 0.44 eV off against 0.38, though 70% of those measured at 0.2 eV or more had the right sign. The works were compared with those of 62 pairs, mostly from liquid drops on ceramics or glass and then raised by 28% (the median by which the solid metals' calculated surface energies exceed their liquids' measured surface tensions), and were 0.76 J/m² too high on average, most of all on nitrides, SiC and diamond, and their differences were worse than predicting none (1.04 against 0.54 J/m²). The dipole is unchecked. Where two metals' barriers were calculated to differ by 0.65 eV or more, the measured difference was typically a third of that, so a ranking of metals is the calculation's, and may not hold in real contacts. The 25 electron barriers that were calculated at 0.6 eV or less, with 1.5 eV or more for holes, were 0.5 eV too low on average. About a fifth of the library was added after this comparison: most of its magnets, ordered alloys and semimetals, every crystal of over 24 atoms, and those with Pr, Nd or a noble gas. Eleven electron barriers with those metals, seven of them Cr's, were then 0.77 eV off, or 0.43 without Cr on BN, which was 2.2 eV too low. Three more were stopped unfinished.", "properties": {"electron barrier": {"bar": "missed, with an error in a change of substrate of 0.63 eV, against a bar of 0.40 and 1.31 for predicting no change", "least_change_taken_as_resolved": "0.65 eV"}, "hole barrier": {"bar": "missed, with an error in a change of substrate of 0.80 eV, against a bar of 0.40 and 1.71 for predicting no change", "least_change_taken_as_resolved": "0.8 eV"}}, "failed": {"a barrier's change between two metals on one substrate": "an error of 0.44 eV, against a bar of 0.40 and 0.38 for predicting no change", "work of separation": "an error in a change of 1.04 J/m², against a bar of 0.45 and 0.54 for predicting no change"}}, "known_limit": "Against measurements of liquid metals on crystals with a gap, this method's works of separation did worse than predicting no change. They are those of ideal, clean faces, and can be many times the measured ones, above all on diamond, SiC and nitrides. Our DFT code often warns that a k-mesh, which is shifted off Γ, lacks the crystal's symmetry. For 107 bulk crystals with that warning, the HSE06 gaps were within 0.1 eV of VASP's. Its effect on the slabs is untested.", "warnings": ["Nothing tests how far the two crystals would react in time, or whether this interface could be grown. Other faces, endings or oxygen contents can give very different values."], "caution": "Some of these results are doubtful; see the notes after them.", "substrate": {"formula": "GaP", "space_group": "F-43m", "lattice_lengths_A": [5.434, 5.434, 5.434], "face": "(110)", "cells_in_the_ending": 1, "outer_planes_before_relaxing": "GaP, GaP at 1.9 Å", "on_the_relaxed_bare_face": "each element's outermost atom lies at a depth of 0.0 Å for P and 0.6 Å for Ga", "hse06_gap_eV": 2.21, "r2scan_rvv10_gap_without_spin_orbit_coupling_eV": 1.79, "spin_orbit_coupling_included": true, "bare_ionisation_energy_eV": 5.75, "bare_electron_affinity_eV": 3.53}, "film": {"formula": "MoB", "space_group": "I4_1/amd", "lattice_lengths_A": [3.115, 3.115, 16.951], "face": "(001)", "cells_in_the_ending": 1, "outer_planes_before_relaxing": "B, Mo at 0.7 Å, Mo at 2.5 Å", "on_the_relaxed_bare_face": "each element's outermost atom lies at a depth of 0.0 Å for B and 0.4 Å for Mo", "note": "The lattice lengths are the unstrained crystal's, and the bare levels the strained film's.", "bare_work_function_eV": 4.68}, "fit": "11 cells of MoB(001) on 5 of GaP(110), with [3-10] along [1-11], in 104.4 Å² and 232 atoms; the film is strained by +2.7% and −4.7% in the plane and +1.1% along its normal", "values": {"electron_barrier_eV": 0.72, "hole_barrier_eV": 1.5, "work_of_separation_J_per_m2": 1.86, "shortest_distance_across_A": 1.93, "interface_dipole_eV": 0.43}, "standard_errors": {}, "definitions": {"electron_barrier_eV": "The substrate's conduction edge less the Fermi level.", "hole_barrier_eV": "The Fermi level less the substrate's valence edge.", "work_of_separation_J_per_m2": "The energy to part the interface into two relaxed slabs, with the film still strained.", "shortest_distance_across_A": "The shortest distance between an atom of the substrate and one of the film.", "interface_dipole_eV": "How far joining raises the film's levels against the substrate's, from where a common vacuum level puts them."}, "search": ["the learned potential PET-MAD, with D3's dispersion, relaxed 32 placings, and has a work of separation of 1.96 J/m² for this one", "GaP ends, before relaxing and in one cell of its face, in GaP, GaP at 1.9 Å", "MoB ends, before relaxing and in one cell of its face, in B, Mo at 0.7 Å, Mo at 2.5 Å"], "other_endings": [], "bonding": "shortest distance across 1.93 Å (B–P, the film's atom first); contacts within 1.17 times their covalent radii and 0.7 Å of both atoms' shortest: B–P 8.6 per nm² at 1.93–2.07 Å, B–Ga 7.7 per nm² at 2.11–2.25 Å, Mo–P 9.6 per nm² at 2.38–2.61 Å, Mo–Ga 8.6 per nm² at 2.53–2.83 Å", "structure": {"cell_A": [[-7.685, 5.434, 0.0], [-3.843, -10.869, 0.0], [0.0, 0.0, 44.8]], "symbols": "Ga P Ga P Ga P Ga P Ga P Ga P Ga P Ga P Ga P Ga P Ga P Ga P Ga P Ga P Ga P Ga P Ga P Ga P Ga P Ga P Ga P Ga P Ga P Ga P Ga P Ga P Ga P Ga P Ga P Ga P Ga P Ga P Ga P Ga P Ga P Ga P Ga P Ga P Ga P Ga P Ga P Ga P Ga P Ga P Ga P Ga P Ga P Ga P Ga P Ga P B Mo Mo B B Mo Mo B B Mo Mo B B Mo Mo B B Mo Mo B B Mo Mo B B Mo Mo B B Mo Mo B B Mo Mo B B Mo Mo B B Mo Mo B B Mo Mo B B Mo Mo B B Mo Mo B B Mo Mo B B Mo Mo B B Mo Mo B B Mo Mo B B Mo Mo B B Mo Mo B B Mo Mo B B Mo Mo B B Mo Mo B B Mo Mo B B Mo Mo B B Mo Mo B B Mo Mo B B Mo Mo B B Mo Mo B B Mo Mo B B Mo Mo B B Mo Mo B B Mo Mo B", "substrate_atoms": 100, "positions_from_the_learned_potential_A": [[-5.77, -3.1, 7.78], [-7.69, -4.23, 7.18], [-7.69, -5.43, 9.23], [-5.77, -1.36, 9.32], [-5.76, -2.73, 11.25], [-7.69, -4.1, 11.21], [-7.69, -5.43, 13.14], [-5.76, -1.36, 13.14], [-5.76, -2.72, 15.07], [-7.69, -4.08, 15.07], [-7.69, -5.43, 16.99], [-5.76, -1.36, 16.99], [-5.76, -2.72, 18.91], [-7.69, -4.08, 18.91], [-7.62, -5.48, 20.74], [-5.8, -1.38, 20.89], [-5.76, -2.69, 22.87], [-7.58, -4.21, 22.67], [-7.21, -5.19, 24.73], [-6.31, -1.17, 24.72], [-5.77, 2.34, 7.78], [-7.69, 1.2, 7.18], [-7.69, 0.0, 9.23], [-9.61, -6.79, 9.32], [-5.76, 2.7, 11.25], [-7.69, 1.34, 11.21], [-7.69, 0.0, 13.14], [-5.76, 4.08, 13.14], [-5.76, 2.72, 15.07], [-7.69, 1.36, 15.07], [-7.69, 0.0, 16.99], [-5.76, 4.08, 16.99], [-5.76, 2.72, 18.91], [-7.69, 1.36, 18.91], [-7.7, 0.03, 20.83], [-9.6, -6.75, 20.79], [-5.82, 2.81, 22.68], [-7.77, 1.52, 22.66], [-8.29, 0.29, 24.55], [-5.88, 3.54, 24.95], [-1.93, -3.1, 7.78], [-3.85, -4.23, 7.18], [-3.84, -5.43, 9.23], [-1.92, -1.36, 9.32], [-1.92, -2.73, 11.25], [-3.84, -4.1, 11.21], [-3.84, -5.43, 13.14], [-1.92, -1.36, 13.14], [-1.92, -2.72, 15.07], [-3.84, -4.08, 15.07], [-3.84, -5.43, 16.99], [-1.92, -1.36, 16.99], [-1.92, -2.72, 18.91], [-3.84, -4.08, 18.91], [-3.81, -5.38, 20.86], [-1.98, -1.34, 20.83], [-2.05, -2.63, 22.77], [-3.87, -4.12, 22.86], [-3.18, -5.54, 24.66], [-2.37, -1.52, 24.95], [-5.77, -8.53, 7.78], [-3.85, 1.2, 7.18], [-3.84, 0.0, 9.23], [-5.77, -6.79, 9.32], [-5.76, -8.17, 11.25], [-3.84, 1.34, 11.21], [-3.84, 0.0, 13.14], [-5.76, -6.79, 13.14], [-5.76, -8.15, 15.07], [-3.84, 1.36, 15.07], [-3.84, 0.0, 16.99], [-5.76, -6.79, 16.99], [-5.76, -8.15, 18.91], [-3.84, 1.36, 18.91], [-3.91, -0.03, 20.77], [-5.7, -6.78, 20.82], [-5.72, -8.19, 22.66], [-3.89, 1.46, 22.58], [-4.14, 0.92, 24.74], [-5.56, -7.78, 24.98], [-9.61, -3.1, 7.78], [-3.85, -9.67, 7.18], [-3.84, -10.87, 9.23], [-9.61, -1.36, 9.32], [-9.61, -2.73, 11.25], [-3.84, -9.53, 11.21], [0.0, 0.0, 13.14], [-9.61, -1.36, 13.14], [-9.61, -2.72, 15.07], [-3.84, -9.51, 15.07], [0.0, 0.0, 16.99], [-9.61, -1.36, 16.99], [-9.61, -2.72, 18.91], [-3.84, -9.51, 18.91], [-0.03, -0.06, 20.74], [-9.59, -1.36, 20.89], [-9.52, -2.87, 22.7], [-3.82, -9.57, 22.62], [-3.84, -10.36, 24.74], [-9.17, -2.86, 25.08], [-5.01, 2.31, 37.62], [-7.11, 2.55, 37.28], [-5.02, 2.3, 35.37], [-7.11, 2.55, 34.7], [-5.89, 3.53, 33.65], [-7.99, 3.78, 32.93], [-5.88, 3.54, 31.12], [-7.99, 3.78, 30.42], [-8.5, -6.34, 29.37], [-6.77, 4.75, 28.68], [-8.5, -6.32, 26.85], [-6.76, 4.73, 26.23], [-7.46, 0.33, 37.62], [-1.87, -4.86, 37.28], [-7.46, 0.32, 35.37], [-1.87, -4.86, 34.7], [-8.34, 1.56, 33.65], [-2.75, -3.63, 32.93], [-8.33, 1.57, 31.16], [-2.74, -3.63, 30.45], [-7.12, 2.54, 29.4], [-1.53, -2.64, 28.7], [-7.11, 2.54, 26.89], [-1.51, -2.65, 26.3], [-1.52, -2.63, 37.62], [-3.62, -2.39, 37.28], [-1.52, -2.64, 35.37], [-3.62, -2.39, 34.7], [-2.4, -1.41, 33.65], [-4.49, -1.16, 32.93], [-2.4, -1.4, 31.13], [-4.49, -1.16, 30.43], [-1.18, -0.41, 29.38], [-3.28, -0.18, 28.68], [-1.15, -0.41, 26.85], [-3.24, -0.26, 26.26], [-3.27, -0.16, 37.62], [-5.36, 0.08, 37.28], [-3.27, -0.17, 35.37], [-5.37, 0.08, 34.7], [-4.14, 1.06, 33.65], [-6.24, 1.31, 32.93], [-4.14, 1.07, 31.13], [-6.23, 1.32, 30.43], [-2.93, 2.05, 29.38], [-5.02, 2.31, 28.67], [-2.95, 2.03, 26.85], [-5.02, 2.32, 26.22], [-8.16, -4.12, 37.62], [-10.25, -3.87, 37.28], [-8.16, -4.12, 35.37], [-10.26, -3.88, 34.7], [-9.04, -2.89, 33.65], [-3.44, -8.07, 32.93], [-9.04, -2.9, 31.14], [-3.45, -8.08, 30.41], [-7.81, -1.9, 29.42], [-9.9, -1.64, 28.7], [-7.75, -1.84, 26.81], [-9.91, -1.66, 26.37], [-9.9, -1.64, 37.62], [-4.31, -6.83, 37.28], [-9.91, -1.65, 35.37], [-4.32, -6.84, 34.7], [-3.1, -5.85, 33.65], [-5.19, -5.6, 32.93], [-3.1, -5.86, 31.15], [-5.2, -5.61, 30.42], [-1.87, -4.86, 29.43], [-3.95, -4.62, 28.74], [-1.85, -4.84, 26.83], [-3.98, -4.57, 26.45], [-3.97, -4.61, 37.62], [-6.06, -4.36, 37.28], [-3.97, -4.62, 35.37], [-6.07, -4.37, 34.7], [-4.84, -3.38, 33.65], [-6.94, -3.13, 32.93], [-4.84, -3.38, 31.15], [-6.94, -3.14, 30.43], [-3.63, -2.4, 29.41], [-5.72, -2.13, 28.7], [-3.61, -2.43, 26.9], [-5.69, -2.21, 26.29], [-5.71, -2.14, 37.62], [-7.81, -1.89, 37.28], [-5.72, -2.15, 35.37], [-7.81, -1.9, 34.7], [-6.59, -0.91, 33.65], [-8.69, -0.66, 32.93], [-6.58, -0.91, 31.16], [-8.69, -0.67, 30.45], [-5.36, 0.08, 29.41], [-7.46, 0.32, 28.76], [-5.36, 0.03, 26.79], [-7.43, 0.39, 26.54], [-6.76, 4.78, 37.62], [-1.17, -0.41, 37.28], [-6.76, 4.77, 35.37], [-1.17, -0.42, 34.7], [-3.8, -10.3, 33.65], [-2.05, 0.82, 32.93], [-3.79, -10.3, 31.12], [-2.05, 0.82, 30.4], [-10.26, -3.88, 29.38], [-4.68, -9.05, 28.67], [-10.32, -3.91, 26.9], [-4.69, -9.01, 26.25], [-4.66, -9.06, 37.62], [-2.92, 2.06, 37.28], [-4.67, -9.06, 35.37], [-2.92, 2.05, 34.7], [-5.54, -7.83, 33.65], [-7.64, -7.58, 32.93], [-5.54, -7.83, 31.13], [-7.64, -7.58, 30.4], [-4.31, -6.84, 29.39], [-6.41, -6.59, 28.67], [-4.28, -6.76, 26.82], [-6.42, -6.58, 26.21], [-6.41, -6.59, 37.62], [-8.51, -6.34, 37.28], [-6.41, -6.59, 35.37], [-8.51, -6.35, 34.7], [-7.29, -5.36, 33.65], [-9.38, -5.11, 32.93], [-7.29, -5.36, 31.12], [-9.38, -5.11, 30.4], [-6.06, -4.37, 29.4], [-8.15, -4.1, 28.67], [-6.06, -4.36, 26.88], [-8.19, -4.06, 26.28]], "relaxed_positions_A": [[-5.77, -3.1, 7.78], [-7.69, -4.23, 7.18], [-7.69, -5.43, 9.23], [-5.77, -1.36, 9.32], [-5.76, -2.73, 11.25], [-7.69, -4.1, 11.21], [-7.69, -5.43, 13.14], [-5.76, -1.36, 13.14], [-5.76, -2.72, 15.07], [-7.69, -4.08, 15.07], [-7.69, -5.43, 16.99], [-5.76, -1.36, 16.99], [-5.76, -2.72, 18.91], [-7.69, -4.08, 18.91], [-7.63, -5.46, 20.77], [-5.79, -1.39, 20.89], [-5.77, -2.69, 22.91], [-7.64, -4.16, 22.67], [-7.11, -5.16, 24.72], [-6.35, -1.2, 24.78], [-5.77, 2.34, 7.78], [-7.69, 1.2, 7.18], [-7.69, 0.0, 9.23], [-9.61, -6.79, 9.32], [-5.76, 2.7, 11.25], [-7.69, 1.34, 11.21], [-7.69, 0.0, 13.14], [-5.76, 4.08, 13.14], [-5.76, 2.72, 15.07], [-7.69, 1.36, 15.07], [-7.69, 0.0, 16.99], [-5.76, 4.08, 16.99], [-5.76, 2.72, 18.91], [-7.69, 1.36, 18.91], [-7.69, 0.02, 20.83], [-9.59, -6.75, 20.78], [-5.81, 2.79, 22.68], [-7.75, 1.5, 22.65], [-8.3, 0.25, 24.52], [-5.9, 3.56, 24.94], [-1.93, -3.1, 7.78], [-3.85, -4.23, 7.18], [-3.84, -5.43, 9.23], [-1.92, -1.36, 9.32], [-1.92, -2.73, 11.25], [-3.84, -4.1, 11.21], [-3.84, -5.43, 13.14], [-1.92, -1.36, 13.14], [-1.92, -2.72, 15.07], [-3.84, -4.08, 15.07], [-3.84, -5.43, 16.99], [-1.92, -1.36, 16.99], [-1.92, -2.72, 18.91], [-3.84, -4.08, 18.91], [-3.82, -5.36, 20.88], [-1.96, -1.34, 20.82], [-2.02, -2.64, 22.78], [-3.86, -4.11, 22.88], [-3.19, -5.62, 24.64], [-2.39, -1.54, 24.93], [-5.77, -8.53, 7.78], [-3.85, 1.2, 7.18], [-3.84, 0.0, 9.23], [-5.77, -6.79, 9.32], [-5.76, -8.17, 11.25], [-3.84, 1.34, 11.21], [-3.84, 0.0, 13.14], [-5.76, -6.79, 13.14], [-5.76, -8.15, 15.07], [-3.84, 1.36, 15.07], [-3.84, 0.0, 16.99], [-5.76, -6.79, 16.99], [-5.76, -8.15, 18.91], [-3.84, 1.36, 18.91], [-3.9, -0.05, 20.78], [-5.7, -6.77, 20.82], [-5.74, -8.2, 22.66], [-3.9, 1.44, 22.59], [-4.1, 0.89, 24.76], [-5.59, -7.79, 24.99], [-9.61, -3.1, 7.78], [-3.85, -9.67, 7.18], [-3.84, -10.87, 9.23], [-9.61, -1.36, 9.32], [-9.61, -2.73, 11.25], [-3.84, -9.53, 11.21], [0.0, 0.0, 13.14], [-9.61, -1.36, 13.14], [-9.61, -2.72, 15.07], [-3.84, -9.51, 15.07], [0.0, 0.0, 16.99], [-9.61, -1.36, 16.99], [-9.61, -2.72, 18.91], [-3.84, -9.51, 18.91], [-0.01, -0.05, 20.76], [-9.6, -1.34, 20.85], [-9.56, -2.76, 22.74], [-3.82, -9.54, 22.64], [-3.85, -10.41, 24.75], [-9.18, -2.91, 25.1], [-5.01, 2.29, 37.67], [-7.11, 2.54, 37.33], [-5.02, 2.28, 35.42], [-7.11, 2.53, 34.76], [-5.89, 3.52, 33.7], [-7.99, 3.77, 32.98], [-5.89, 3.52, 31.17], [-7.99, 3.77, 30.46], [-8.5, -6.36, 29.43], [-6.76, 4.75, 28.72], [-8.51, -6.36, 26.87], [-6.75, 4.73, 26.26], [-7.46, 0.32, 37.67], [-1.87, -4.87, 37.33], [-7.46, 0.31, 35.42], [-1.87, -4.88, 34.76], [-8.34, 1.54, 33.7], [-2.75, -3.64, 32.98], [-8.33, 1.55, 31.2], [-2.74, -3.64, 30.47], [-7.12, 2.52, 29.45], [-1.52, -2.66, 28.73], [-7.1, 2.55, 26.9], [-1.5, -2.65, 26.32], [-1.52, -2.65, 37.67], [-3.62, -2.4, 37.33], [-1.52, -2.66, 35.42], [-3.62, -2.41, 34.76], [-2.4, -1.42, 33.7], [-4.49, -1.17, 32.98], [-2.4, -1.42, 31.17], [-4.49, -1.17, 30.46], [-1.17, -0.43, 29.43], [-3.28, -0.19, 28.72], [-1.16, -0.45, 26.86], [-3.24, -0.26, 26.31], [-3.27, -0.18, 37.67], [-5.36, 0.07, 37.33], [-3.27, -0.19, 35.42], [-5.37, 0.06, 34.76], [-4.14, 1.05, 33.7], [-6.24, 1.3, 32.98], [-4.14, 1.05, 31.19], [-6.23, 1.3, 30.47], [-2.93, 2.03, 29.44], [-5.02, 2.28, 28.71], [-2.95, 2.01, 26.86], [-5.03, 2.3, 26.25], [-8.16, -4.13, 37.67], [-10.25, -3.89, 37.33], [-8.16, -4.14, 35.42], [-10.26, -3.89, 34.76], [-9.03, -2.9, 33.7], [-3.44, -8.09, 32.98], [-9.04, -2.91, 31.18], [-3.45, -8.09, 30.45], [-7.81, -1.91, 29.45], [-9.9, -1.67, 28.74], [-7.76, -1.9, 26.87], [-9.91, -1.69, 26.42], [-9.9, -1.66, 37.67], [-4.31, -6.85, 37.33], [-9.91, -1.67, 35.42], [-4.32, -6.86, 34.76], [-3.1, -5.87, 33.7], [-5.19, -5.62, 32.98], [-3.1, -5.86, 31.19], [-5.19, -5.62, 30.45], [-1.87, -4.88, 29.44], [-3.96, -4.63, 28.74], [-1.86, -4.86, 26.84], [-3.98, -4.59, 26.41], [-3.96, -4.63, 37.67], [-6.06, -4.38, 37.33], [-3.97, -4.63, 35.42], [-6.06, -4.39, 34.76], [-4.84, -3.4, 33.7], [-6.94, -3.15, 32.98], [-4.84, -3.4, 31.19], [-6.94, -3.15, 30.46], [-3.62, -2.41, 29.45], [-5.71, -2.16, 28.74], [-3.59, -2.43, 26.92], [-5.67, -2.23, 26.33], [-5.71, -2.16, 37.67], [-7.81, -1.91, 37.33], [-5.71, -2.16, 35.42], [-7.81, -1.92, 34.76], [-6.59, -0.93, 33.7], [-8.68, -0.68, 32.98], [-6.59, -0.93, 31.19], [-8.69, -0.68, 30.47], [-5.36, 0.06, 29.44], [-7.46, 0.3, 28.77], [-5.36, 0.0, 26.81], [-7.45, 0.35, 26.54], [-6.76, 4.76, 37.67], [-1.17, -0.43, 37.33], [-6.76, 4.75, 35.42], [-1.17, -0.43, 34.76], [-3.79, -10.32, 33.7], [-2.05, 0.8, 32.98], [-3.79, -10.32, 31.18], [-2.05, 0.8, 30.45], [-10.27, -3.89, 29.44], [-4.68, -9.06, 28.72], [-10.31, -3.94, 26.92], [-4.7, -9.05, 26.29], [-4.66, -9.07, 37.67], [-2.92, 2.04, 37.33], [-4.67, -9.08, 35.42], [-2.92, 2.04, 34.76], [-5.54, -7.84, 33.7], [-7.64, -7.6, 32.98], [-5.54, -7.83, 31.18], [-7.64, -7.59, 30.45], [-4.31, -6.85, 29.44], [-6.41, -6.62, 28.71], [-4.3, -6.8, 26.84], [-6.43, -6.61, 26.26], [-6.41, -6.6, 37.67], [-8.51, -6.36, 37.33], [-6.41, -6.61, 35.42], [-8.51, -6.36, 34.76], [-7.29, -5.37, 33.7], [-9.38, -5.13, 32.98], [-7.29, -5.37, 31.17], [-9.38, -5.13, 30.45], [-6.07, -4.39, 29.43], [-8.16, -4.12, 28.72], [-6.07, -4.4, 26.9], [-8.19, -4.12, 26.33]], "largest_force_eV_per_A": 0.045}, "notes_on_the_results": {"warnings": ["The joined cell has rearranged, moving an atom of P in GaP by 1.7 Å, and another search could end elsewhere.", "The crystals have begun to react or mix, and the values include that. These atoms have lost at least half of their shortest bonds to their own crystal, and are bonded to the other: 2 Ga of GaP (from P to B) and 2 P of GaP (from Ga to B)."]}, "run_times": ["structure search with the learned potential PET-MAD and D3 (232 atoms): 384 s on 16 vCPUs (AMD EPYC).", "r²SCAN+rVV10 potentials and edges of a bulk crystal in our DFT code (2 atoms): 3 s on 16 vCPUs (AMD EPYC).", "HSE06 band edges of a bulk crystal in our DFT code (2 atoms): 8 s on 16 vCPUs (Intel Xeon).", "r²SCAN+rVV10 relaxation of a slab in our DFT code, 3 runs (100 to 232 atoms): 40 to 765 s each on 16 vCPUs (AMD EPYC, Intel Xeon).", "r²SCAN+rVV10 single point of a slab in our DFT code (232 atoms): 318 s on 60 vCPUs (AMD EPYC).", "r²SCAN+rVV10 single point of a slab in our DFT code, 2 runs (100 to 132 atoms): 123 to 195 s each on 16 vCPUs (AMD EPYC, Intel Xeon)."]}